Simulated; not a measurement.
{"formula": "Rb2H4TeO6", "space_group": "C2/c", "property": "orbital make-up of the electronic states", "method": {"name": "r²SCAN+rVV10, with Löwdin's projections of the states", "program": "our DFT code", "known_error": "In our tests on 61 crystals, our DFT code and VASP agreed within 0.05 eV on a centre and 1 point on a share nine times in ten, but another choice of orbitals often changes a share by 10 to 60% of itself, and typically moves a centre by 0.1 eV, or by 0.3 for an early metal's d and 0.7 for a metal's p."}, "notes": ["Our DFT code projects the states on free atoms' orbitals, made orthogonal by Löwdin's method, and our own script averages over energy, so counts and shares are approximate.", "A shell's centre is the mean energy of the middle 80% of its filled states, over all its element's atoms, and its marks are the means around their 10% and 90% points. Its count includes its share of the bonds, so a formally empty shell has one too.", "What a shell has below the lowest energy that is counted, as in the 2s bands of N, O and F, is left out, so its count can be short.", "Energies are from the valence-band top, and states are counted down to −12 eV, or −17 for Rb 4p and Te 5s. A shell may have gaps between its marks, so its centre is a mean and needn't be a level. Weight in a distant band can pull a mark far out, and the centre too.", "The shares of the highest filled and the lowest empty state are means over any states that are degenerate with them. Those within 0.3 eV can differ, since a flatter band nearby can outweigh that state.", "These states are calculated without spin–orbit coupling, which would split Rb 4p and Te 5p.", "The remaining notes are on the crystal's structure and ground state.", "The gap in r²SCAN+rVV10 is typically 20 to 30% too narrow, by our tests."], "caution": "Some of these results are doubtful; see the notes after them.", "values": {"filled_shells": {"Rb 4p": {"electrons_per_atom": 6.0, "centre_eV": -8.65, "lower_mark_eV": -8.8, "upper_mark_eV": -8.3}, "H 1s": {"electrons_per_atom": 0.3, "centre_eV": -5.71, "lower_mark_eV": -8.4, "upper_mark_eV": -3.6}, "Te 5s": {"electrons_per_atom": 0.7, "centre_eV": -9.51, "lower_mark_eV": -10.0, "upper_mark_eV": -7.4}, "Te 5p": {"electrons_per_atom": 1.3, "centre_eV": -5.13, "lower_mark_eV": -6.8, "upper_mark_eV": -3.1}, "O 2p": {"electrons_per_atom": 5.1, "centre_eV": -2.29, "lower_mark_eV": -6.2, "upper_mark_eV": -0.3}}, "shares_within_0.3_eV_of_the_valence_band_top_percent": {"O 2p": 98, "the rest": 2}, "shares_within_0.3_eV_of_the_conduction_band_bottom_percent": {"O 2p": 27, "Te 5s": 15, "H 1s": 2, "the rest": 56}, "shares_of_the_highest_filled_state_percent": {"O 2p": 98, "the rest": 2}, "shares_of_the_lowest_empty_state_percent": {"O 2p": 23, "Te 5s": 13, "H 1s": 2, "the rest": 61}}, "structure": {"cell": {"a": 6.844, "b": 11.719, "c": 9.011, "beta": 96.8}, "sites": [["Rb", "4e", 0, 0.1361, 0.25], ["Rb", "4e", 0, 0.8037, 0.25], ["H", "8f", 0.0434, 0.3722, 0.0261], ["H", "8f", 0.2136, 0.4549, 0.4823], ["Te", "4e", 0, 0.4795, 0.25], ["O", "8f", 0.0991, 0.3543, 0.1308], ["O", "8f", 0.1054, 0.4122, 0.6291], ["O", "8f", 0.2476, 0.0316, 0.6199]], "relaxed_in": "r²SCAN+rVV10", "starting_structure": "a guess, made by putting other elements into another crystal's structure, and relaxing or resizing it with learned potentials"}, "ground_state": {"method": "r²SCAN+rVV10", "program": "our DFT code", "energy_above_hull_meV_per_atom": 0, "magnetic_order": "none"}, "notes_on_the_results": {"notes": ["The highest energy at which Rb 4p holds most of the states is −8.40 eV, and the next band begins 1.70 eV above that.", "The rest of the states lies in shells that aren't named, such as most elements' outer s, or in no orbital, as between the atoms. At the conduction-band bottom it is so large that the named shells are a poor description. Most metals' empty p shells aren't projected on, so their neighbours' counts and shares take in part of that weight."]}, "run_times": {"this_property": ["Our DFT code, r²SCAN+rVV10 single point with density of states (26 atoms, 75 k-points, 700-point k-mesh for the density of states): 43 s on 16 vCPUs (AMD EPYC)."]}}